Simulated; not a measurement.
{"formula": "Ba5PtSb2", "space_group": "Pnma", "property": "magnetic ground state among collinear orders", "method": {"name": "r²SCAN+rVV10", "program": "dft", "known_error": "On metals with no moment on V to Ni or in an f shell in our tests, it told rightly whether a magnet has a net moment or is an antiferromagnet in 4 of 7, gave moments to 7 of 18 that have no magnetic order, and made weak magnets' moments several times too large. Its competing phases and elements may have used any of our builds. Put on one zero, their energies agreed within 0.13 meV per atom in nine of ten, but about one magnetic run in fifty ended in another state."}, "notes": ["The values with spin–orbit coupling rest on a further run, with no atom moved and the spins started along c. All the others leave it out."], "caution": "Some of these results are doubtful; see the notes after them.", "structure": {"cell": {"a": 13.669, "b": 10.268, "c": 8.851}, "sites": [["Ba", "4c", 0.0013, 0.25, 0.04], ["Ba", "4c", 0.199, 0.25, 0.6277], ["Ba", "4c", 0.2924, 0.25, 0.1471], ["Ba", "8d", 0.0751, 0.5233, 0.3102], ["Pt", "4c", 0.0113, 0.25, 0.4373], ["Sb", "8d", 0.1684, 0.0058, 0.9207]], "relaxed_in": "r²SCAN+rVV10", "starting_structure": "a guess, made by putting other elements into another crystal's structure, and relaxing or resizing it with learned potentials"}, "values": {"magnetic_order": "ferromagnetic", "kind_of_order_is_decided_in_this_method": false, "net_moment_μB_per_formula_unit": 0.26, "magnetisation_T": 0.01, "spin_polarisation_at_fermi_level_percent": -10, "with_spin_orbit": {"net_spin_moment_μB_per_formula_unit": 0.26}, "without_it_on_the_same_k_points": {"net_spin_moment_μB_per_formula_unit": 0.27}, "list_of_orders": [{"order": "parallel spins", "energy_meV_per_magnetic_atom": -2.6}, {"order": "no moments", "energy_meV_per_magnetic_atom": 0}]}, "ground_state": {"method": "r²SCAN+rVV10", "program": "dft", "energy_above_hull_meV_per_atom": 0}, "notes_on_the_results": {"notes": ["By their coarse meshes of k-points, the list's energies can be several meV off.", "The polarisation is averaged over about 0.1 eV, and is negative since it favours the minority spin.", "The magnetic order is undecided, since the lowest states are too close to rank with confidence. The values are for one of them. The moment lies between the atoms. DFT often gives a metal weak moments that the real one lacks, so this one's may not be real.", "No state is clearly lower than this one, of those found from ten collinear starts. The list's distances and energies, per magnetic atom, are from rougher runs with fewer k-points, on the structure relaxed from parallel spins. With the two compared states relaxed and with the full k-points, the best other state lies 1.8 meV per magnetic atom higher. Most of the moment lies outside the spheres of the atoms that count as magnetic, so these energies aren't couplings between those atoms' spins. One rougher run, whose opposed spins are slight within the atomic spheres, ended 1.2 meV per magnetic atom below parallel spins, and isn't counted among the other states. The atoms that count as magnetic here are 4/5 of the Ba."]}}